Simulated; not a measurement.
{"material": "Pm-3m TiIr₃(100) on I4/mmm Tb₂O₂Te(102)", "family": "metals on semiconductors and insulators", "design": {"substrate": "Tb2O2Te", "film": "TiIr3", "fit": 1}, "method": "One abrupt interface between two stoichiometric slabs in vacuum, at 0 K, with the film strained to the substrate. Indices are on the axes of each space group's standard setting. Each crystal was relaxed beforehand in r²SCAN+rVV10 in VASP. The learned potential PET-MAD ranked its faces and endings, and with D3 chose the arrangement, and but for magnetic metals and some other magnets set the film's thinning and inner displacements and each slab's far face, which DFT holds as they are. r²SCAN+rVV10 in our DFT code (PAW, 480 eV, dipole correction) relaxed up to 6 Å on each side of the interface, and the same atoms of each slab alone, for up to three pairs of endings. The values are those of the pair with the highest work of separation less the cost of its two cuts, which is the potential's less what the bare slabs gain in DFT. Band edges are those of the unstrained bulk crystals in HSE06, plus any spin–orbit shift from r²SCAN in VASP, lined up by the atoms' potentials in each slab's middle, and followed to the interface along any field there.", "check_against_measurements": {"summary": "The barriers were compared with published measurements on 249 pairs, whatever face was measured and with a pair's two barriers related by its measured gap, and were 0.45 eV off for electrons and 0.53 for holes (root mean square), with the largest misses on wide gaps. Their differences between two substrates under one metal beat predicting none, though for electrons only narrowly without the gaps of over 5 eV, but those between two metals on one substrate didn't: they were 0.44 eV off against 0.38, though 70% of those measured at 0.2 eV or more had the right sign. The works were compared with those of 62 pairs, mostly from liquid drops on ceramics or glass and then raised by 28% (the median by which the solid metals' calculated surface energies exceed their liquids' measured surface tensions), and were 0.76 J/m² too high on average, most of all on nitrides, SiC and diamond, and their differences were worse than predicting none (1.04 against 0.54 J/m²). The dipole is unchecked. Where two metals' barriers were calculated to differ by 0.65 eV or more, the measured difference was typically a third of that, so a ranking of metals is the calculation's, and may not hold in real contacts. The 25 electron barriers that were calculated at 0.6 eV or less, with 1.5 eV or more for holes, were 0.5 eV too low on average. About a fifth of the library was added after this comparison: most of its magnets, ordered alloys and semimetals, every crystal of over 24 atoms, and those with Pr, Nd or a noble gas. Eleven electron barriers with those metals, seven of them Cr's, were then 0.77 eV off, or 0.43 without Cr on BN, which was 2.2 eV too low. Three more were stopped unfinished.", "properties": {"electron barrier": {"bar": "missed, with an error in a change of substrate of 0.63 eV, against a bar of 0.40 and 1.31 for predicting no change", "least_change_taken_as_resolved": "0.65 eV"}, "hole barrier": {"bar": "missed, with an error in a change of substrate of 0.80 eV, against a bar of 0.40 and 1.71 for predicting no change", "least_change_taken_as_resolved": "0.8 eV"}}, "failed": {"a barrier's change between two metals on one substrate": "an error of 0.44 eV, against a bar of 0.40 and 0.38 for predicting no change", "work of separation": "an error in a change of 1.04 J/m², against a bar of 0.45 and 0.54 for predicting no change"}}, "known_limit": "Against measurements of liquid metals on crystals with a gap, this method's works of separation did worse than predicting no change. They are those of ideal, clean faces, and can be many times the measured ones, above all on diamond, SiC and nitrides. Where our DFT code holds a lanthanide's 4f shell in the core, it uses pslibrary's PAW files with an added f projector. That projector was set by agreement with VASP, so a repeat in VASP isn't wholly independent.", "warnings": ["The 4f electrons of Tb are held in the core, as for a trivalent atom, by pslibrary's PAW files with an added f projector that was set by agreement with VASP.", "Nothing tests how far the two crystals would react in time, or whether this interface could be grown. Other faces, endings or oxygen contents can give very different values."], "caution": "Some of these results are doubtful; see the notes after them.", "substrate": {"formula": "Tb2O2Te", "space_group": "I4/mmm", "lattice_lengths_A": [3.917, 3.917, 12.436], "face": "(102)", "cells_in_the_ending": 1, "outer_planes_before_relaxing": "Tb, O₂Te at 0.6 Å, Tb at 1.2 Å, Tb at 1.7 Å", "on_the_relaxed_bare_face": "each element's outermost atom lies at a depth of 0.0 Å for Tb, 0.3 Å for O and 0.4 Å for Te", "hse06_gap_eV": 1.76, "r2scan_rvv10_gap_without_spin_orbit_coupling_eV": 1.54, "spin_orbit_coupling_included": true, "bare_ionisation_energy_eV": 3.9, "bare_electron_affinity_eV": 2.13}, "film": {"formula": "TiIr3", "space_group": "Pm-3m", "lattice_lengths_A": [3.841, 3.841, 3.841], "face": "(100)", "cells_in_the_ending": 1, "outer_planes_before_relaxing": "TiIr, Ir₂ at 1.9 Å", "on_the_relaxed_bare_face": "each element's outermost atom lies at a depth of 0.0 Å for Ir and 0.1 Å for Ti", "note": "The lattice lengths are the unstrained crystal's, and the bare levels the strained film's.", "bare_work_function_eV": 5.18}, "fit": "4 cells of TiIr₃(100) on 1 of Tb₂O₂Te(102), with [010] along [010], in 57.6 Å² and 118 atoms; the film is strained by +2.0% and −4.3% in the plane and +1.2% along its normal", "values": {"electron_barrier_eV": 0.87, "hole_barrier_eV": 0.9, "work_of_separation_J_per_m2": 1.93, "shortest_distance_across_A": 1.97, "interface_dipole_eV": 2.19}, "standard_errors": {}, "definitions": {"electron_barrier_eV": "The substrate's conduction edge less the Fermi level.", "hole_barrier_eV": "The Fermi level less the substrate's valence edge.", "work_of_separation_J_per_m2": "The energy to part the interface into two relaxed slabs, with the film still strained.", "shortest_distance_across_A": "The shortest distance between an atom of the substrate and one of the film.", "interface_dipole_eV": "How far joining raises the film's levels against the substrate's, from where a common vacuum level puts them."}, "search": ["the learned potential PET-MAD, with D3's dispersion, relaxed 32 placings of 2 pairs of endings, and has a work of separation of 1.99 J/m² for this one", "Tb₂O₂Te ends, before relaxing and in one cell of its face, in Tb, O₂Te at 0.6 Å, Tb at 1.2 Å, Tb at 1.7 Å", "TiIr₃ ends, before relaxing and in one cell of its face, in TiIr, Ir₂ at 1.9 Å", "the potential has no spin, and was given Y in place of Tb"], "other_endings": ["in the same DFT with TiIr₃ ending in Ir₂, TiIr at 1.9 Å, which ranks 0.21 J/m² behind: electron barrier 0.85 eV, hole barrier 0.91 eV, dipole +2.18 eV and work of separation 1.75 J/m², with a bare work function of 5.16 eV for TiIr₃ and Ir–O nearest across (its joined cell's furthest atom, of Te, moved 2.04 Å; less sure, for a rearranged joined cell and the start of a reaction or of mixing)"], "bonding": "shortest distance across 1.97 Å (Ti–O, the film's atom first); contacts within 1.17 times their covalent radii and 0.7 Å of both atoms' shortest: Ti–O 1.7 per nm² at 1.97 Å, Ir–Te 3.5 per nm² at 2.66–2.76 Å, Ti–Te 3.5 per nm² at 2.82 Å, Ir–Tb 8.7 per nm² at 2.95–3.85 Å, Ti–Tb 5.2 per nm² at 3.19–3.84 Å", "structure": {"cell_A": [[3.917, 0.0, 0.0], [0.0, 14.698, 0.0], [0.0, 0.0, 48.0]], "symbols": "Tb O O Te Tb Tb O O Te Tb Tb O O Te Tb Tb O O Te Tb Tb O O Te Tb Tb O O Te Tb Tb O O Te Tb Tb O O Te Tb Tb O O Te Tb Tb O O Te Tb Tb O O Te Tb Tb O O Te Tb Tb O O Te Tb Tb O O Te Tb Ir Ir Ti Ir Ir Ir Ti Ir Ir Ir Ti Ir Ir Ir Ti Ir Ir Ir Ti Ir Ir Ir Ti Ir Ir Ir Ti Ir Ir Ir Ti Ir Ir Ir Ti Ir Ir Ir Ti Ir Ir Ir Ti Ir Ir Ir Ti Ir", "substrate_atoms": 70, "positions_from_the_learned_potential_A": [[3.92, 8.6, 7.02], [1.96, 2.41, 7.47], [1.96, 9.52, 7.26], [1.95, 6.06, 7.37], [3.92, 3.32, 8.01], [1.96, 0.51, 8.64], [3.92, 8.83, 9.1], [3.92, 1.44, 9.13], [3.91, 12.56, 9.02], [1.96, 9.8, 9.54], [3.92, 6.85, 10.17], [1.96, 0.5, 10.81], [1.96, 7.82, 10.71], [1.96, 4.13, 10.7], [3.92, 1.39, 11.38], [1.96, 13.17, 11.78], [0.0, 6.76, 12.36], [-0.0, 14.11, 12.36], [0.0, 10.44, 12.36], [1.96, 7.69, 12.95], [3.92, 4.79, 13.44], [1.96, 13.07, 14.02], [1.96, 5.72, 14.02], [1.96, 2.05, 14.02], [0.0, 14.0, 14.61], [1.96, 11.1, 15.09], [0.0, 4.68, 15.68], [-0.0, 12.03, 15.68], [-0.0, 8.35, 15.68], [1.96, 5.6, 16.26], [3.92, 2.71, 16.75], [1.96, 10.98, 17.34], [1.96, 3.63, 17.34], [1.96, 14.66, 17.34], [0.0, 11.91, 17.92], [1.96, 9.01, 18.41], [0.0, 2.59, 18.99], [-0.0, 9.94, 18.99], [-0.0, 6.26, 18.99], [1.96, 3.52, 19.58], [3.92, 0.62, 20.07], [1.96, 8.89, 20.65], [1.96, 1.55, 20.65], [1.96, 12.57, 20.65], [0.0, 9.82, 21.23], [1.96, 6.92, 21.72], [0.0, 0.5, 22.31], [-0.0, 7.85, 22.31], [-0.0, 4.18, 22.31], [1.96, 1.43, 22.89], [3.92, 13.23, 23.38], [1.96, 6.81, 23.96], [1.96, 14.16, 23.96], [1.96, 10.48, 23.96], [3.92, 7.71, 24.56], [1.96, 4.9, 25.15], [0.0, 13.18, 25.59], [0.0, 5.77, 25.68], [0.0, 2.05, 25.92], [1.96, 14.02, 26.15], [0.0, 11.1, 26.42], [1.96, 4.9, 27.4], [1.96, 12.01, 27.03], [1.95, 8.35, 27.24], [3.91, 5.89, 27.98], [1.96, 3.03, 28.5], [0.0, 10.79, 28.53], [0.0, 3.86, 29.11], [1.97, 14.68, 29.41], [1.96, 11.09, 29.08], [0.01, 9.31, 40.94], [1.97, 11.14, 40.98], [0.01, 11.14, 39.1], [1.96, 9.3, 39.12], [0.01, 9.3, 37.15], [1.96, 11.14, 37.17], [0.01, 11.15, 35.29], [1.96, 9.29, 35.26], [0.01, 9.28, 33.38], [1.96, 11.12, 33.31], [0.01, 11.05, 31.56], [1.96, 9.27, 31.44], [0.01, 5.63, 40.94], [1.97, 7.46, 40.98], [0.01, 7.47, 39.1], [1.96, 5.63, 39.12], [0.01, 5.63, 37.15], [1.96, 7.47, 37.17], [0.0, 7.43, 35.27], [1.96, 5.59, 35.2], [0.01, 5.62, 33.25], [1.96, 7.45, 33.34], [0.01, 7.48, 31.44], [1.97, 5.8, 31.26], [0.01, 1.96, 40.94], [1.97, 3.79, 40.98], [0.01, 3.79, 39.1], [1.96, 1.95, 39.12], [0.01, 1.95, 37.15], [1.96, 3.79, 37.17], [0.0, 3.79, 35.22], [1.96, 1.99, 35.16], [0.01, 1.99, 33.2], [1.96, 3.83, 33.09], [0.0, 3.89, 31.09], [1.97, 1.97, 31.28], [0.01, 12.98, 40.94], [1.97, 0.12, 40.98], [0.01, 0.12, 39.1], [1.96, 12.98, 39.12], [0.01, 12.98, 37.15], [1.96, 0.12, 37.17], [0.01, 0.15, 35.24], [1.96, 12.99, 35.23], [0.01, 12.98, 33.31], [1.96, 0.12, 33.26], [0.01, 0.1, 31.45], [1.96, 12.88, 31.38]], "relaxed_positions_A": [[3.92, 8.6, 7.02], [1.96, 2.41, 7.47], [1.96, 9.52, 7.26], [1.95, 6.06, 7.37], [3.92, 3.32, 8.01], [1.96, 0.51, 8.64], [3.92, 8.83, 9.1], [3.92, 1.44, 9.13], [3.91, 12.56, 9.02], [1.96, 9.8, 9.54], [3.92, 6.85, 10.17], [1.96, 0.5, 10.81], [1.96, 7.82, 10.71], [1.96, 4.13, 10.7], [3.92, 1.39, 11.38], [1.96, 13.17, 11.78], [0.0, 6.76, 12.36], [0.0, 14.11, 12.36], [0.0, 10.44, 12.36], [1.96, 7.69, 12.95], [3.92, 4.79, 13.44], [1.96, 13.07, 14.02], [1.96, 5.72, 14.02], [1.96, 2.05, 14.02], [0.0, 14.0, 14.61], [1.96, 11.1, 15.09], [0.0, 4.68, 15.68], [0.0, 12.03, 15.68], [0.0, 8.35, 15.68], [1.96, 5.6, 16.26], [3.92, 2.71, 16.75], [1.96, 10.98, 17.34], [1.96, 3.63, 17.34], [1.96, 14.66, 17.34], [0.0, 11.91, 17.92], [1.96, 9.01, 18.41], [0.0, 2.59, 18.99], [0.0, 9.94, 18.99], [0.0, 6.26, 18.99], [1.96, 3.52, 19.58], [3.92, 0.62, 20.07], [1.96, 8.89, 20.65], [1.96, 1.55, 20.65], [1.96, 12.57, 20.65], [0.0, 9.82, 21.23], [1.96, 6.92, 21.72], [0.0, 0.5, 22.31], [0.0, 7.85, 22.31], [0.0, 4.18, 22.31], [1.96, 1.43, 22.89], [3.92, 13.23, 23.38], [1.96, 6.81, 23.96], [1.96, 14.16, 23.96], [1.96, 10.48, 23.96], [3.92, 7.73, 24.59], [1.96, 4.91, 25.2], [0.0, 13.21, 25.6], [0.0, 5.79, 25.73], [0.0, 2.09, 25.94], [1.96, 14.04, 26.2], [0.0, 11.12, 26.44], [1.96, 4.93, 27.49], [1.96, 12.05, 27.09], [1.96, 8.37, 27.16], [3.92, 5.92, 28.06], [1.96, 3.01, 28.55], [0.0, 10.79, 28.52], [0.0, 3.87, 29.2], [1.96, 14.65, 29.5], [1.96, 10.99, 29.16], [0.0, 9.28, 41.04], [1.97, 11.11, 41.08], [0.0, 11.11, 39.2], [1.96, 9.27, 39.22], [0.0, 9.28, 37.25], [1.96, 11.11, 37.27], [0.0, 11.12, 35.36], [1.96, 9.25, 35.35], [0.0, 9.26, 33.44], [1.96, 11.11, 33.42], [0.0, 11.06, 31.68], [1.96, 9.24, 31.54], [0.0, 5.61, 41.04], [1.97, 7.44, 41.08], [0.0, 7.44, 39.2], [1.96, 5.6, 39.22], [0.0, 5.6, 37.25], [1.96, 7.44, 37.27], [0.0, 7.4, 35.36], [1.96, 5.57, 35.31], [0.0, 5.55, 33.32], [1.96, 7.41, 33.45], [0.0, 7.44, 31.58], [1.96, 5.77, 31.37], [0.0, 1.93, 41.04], [1.97, 3.76, 41.08], [0.0, 3.77, 39.2], [1.96, 1.93, 39.22], [0.0, 1.93, 37.25], [1.96, 3.76, 37.27], [0.0, 3.76, 35.31], [1.96, 1.95, 35.29], [0.0, 1.97, 33.29], [1.96, 3.79, 33.26], [0.0, 3.78, 31.16], [1.96, 1.99, 31.37], [0.0, 12.95, 41.04], [1.97, 0.09, 41.08], [0.0, 0.09, 39.2], [1.96, 12.95, 39.22], [0.0, 12.95, 37.25], [1.96, 0.09, 37.27], [0.0, 0.12, 35.31], [1.96, 12.98, 35.33], [0.0, 12.97, 33.37], [1.96, 0.11, 33.35], [0.0, 0.08, 31.53], [1.96, 12.86, 31.47]], "largest_force_eV_per_A": 0.056}, "notes_on_the_results": {"warnings": ["The joined cell has rearranged, moving an atom of Te in Tb₂O₂Te by 2.0 Å, and another search could end elsewhere.", "The crystals have begun to react or mix, and the values include that. These atoms have lost at least half of their shortest bonds to their own crystal, and are bonded to the other: 1 Te of Tb₂O₂Te (from Tb to Ir)."]}, "run_times": ["structure search with the learned potential PET-MAD and D3 (118 atoms): 210 s on 16 vCPUs (AMD EPYC).", "r²SCAN+rVV10 potentials and edges of a bulk crystal in our DFT code (5 atoms): 7 s on 16 vCPUs (AMD EPYC).", "HSE06 band edges of a bulk crystal in our DFT code (5 atoms): 41 s on 16 vCPUs (AMD EPYC).", "r²SCAN+rVV10 relaxation of a slab in our DFT code, 5 runs (48 to 118 atoms): 35 to 572 s each on 16 vCPUs (AMD EPYC).", "r²SCAN+rVV10 single point of a slab in our DFT code, 5 runs (48 to 118 atoms): 24 to 200 s each on 16 vCPUs (AMD EPYC, Intel Xeon)."]}